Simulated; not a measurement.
{"series": "The (001) films of Al3Hf (D022) with both faces ending in Al", "what_changes": "the thickness", "about": "These values are gathered from the members' own records, and the series may have further members that aren't given here. A pair of members is compared in the methods that have both. The methods disagree on it if two put it in opposite orders, each by more than any stated margin, and it's otherwise too close to tell if one is within that margin. Signs are counted likewise. A percentage is null where the mean size is within the margin. Agreement between methods doesn't show that they're right.", "quantities": [{"quantity": "the ballistic conductance per area along [010], in 1/(fΩ m²)", "methods_and_checks": ["Plane-wave DFT in VASP, for perfect, free-standing cuts through the crystal, relaxed in r²SCAN in their shortest repeat, and scaled to each other method's lattice. PBEsol+SOC has spin–orbit coupling. Sizes are nominal. The ballistic conductance counts the open channels at 300 K, and isn't a resistivity. It hasn't been checked against measurements."], "members": [{"member": "0.66 nm, of Al5Hf", "r²SCAN": 0.586, "PBEsol": 0.585, "RPBE": 0.538, "PBEsol+SOC": 0.58}, {"member": "1.11 nm, of Al8Hf2", "r²SCAN": 0.462, "PBEsol": 0.466, "RPBE": 0.463, "PBEsol+SOC": 0.453}, {"member": "1.99 nm, of Al14Hf4", "r²SCAN": 0.424, "PBEsol": 0.422, "RPBE": 0.449, "PBEsol+SOC": 0.402}, {"member": "2.88 nm, of Al20Hf6", "r²SCAN": 0.42, "PBEsol": 0.424, "RPBE": 0.434, "PBEsol+SOC": 0.411}], "agreement": {"margin": 0.02, "all methods": {"on_each_member's_sign": {"agree": 4, "disagree": 0}, "on_each_pair's_order": {"agree": 4, "disagree": 0, "too_close_to_tell": 2}}, "PBEsol against r²SCAN": {"on_each_member's_sign": {"agree": 4, "disagree": 0}, "on_each_pair's_order": {"agree": 5, "disagree": 0, "too_close_to_tell": 1}, "mean_difference": 0.00125, "mean_absolute_difference_as_percent_of_the_mean_size": 0.6, "mean_absolute_difference_in_changes_between_members_as_percent_of_their_mean_size": 4.3}, "RPBE against r²SCAN": {"on_each_member's_sign": {"agree": 4, "disagree": 0}, "on_each_pair's_order": {"agree": 4, "disagree": 0, "too_close_to_tell": 2}, "mean_difference": -0.002, "mean_absolute_difference_as_percent_of_the_mean_size": 4.7, "mean_absolute_difference_in_changes_between_members_as_percent_of_their_mean_size": 43.3}, "PBEsol+SOC against r²SCAN": {"on_each_member's_sign": {"agree": 4, "disagree": 0}, "on_each_pair's_order": {"agree": 5, "disagree": 0, "too_close_to_tell": 1}, "mean_difference": -0.0115, "mean_absolute_difference_as_percent_of_the_mean_size": 2.4, "mean_absolute_difference_in_changes_between_members_as_percent_of_their_mean_size": 9.0}}}, {"quantity": "the ballistic conductance per area along [110], in 1/(fΩ m²)", "methods_and_checks": ["Plane-wave DFT in VASP, for perfect, free-standing cuts through the crystal, relaxed in r²SCAN in their shortest repeat, and scaled to each other method's lattice. PBEsol+SOC has spin–orbit coupling. Sizes are nominal. The ballistic conductance counts the open channels at 300 K, and isn't a resistivity. It hasn't been checked against measurements."], "members": [{"member": "0.66 nm, of Al5Hf", "r²SCAN": 0.6, "PBEsol": 0.592, "RPBE": 0.556, "PBEsol+SOC": 0.587}, {"member": "1.11 nm, of Al8Hf2", "r²SCAN": 0.462, "PBEsol": 0.464, "RPBE": 0.463, "PBEsol+SOC": 0.456}, {"member": "1.99 nm, of Al14Hf4", "r²SCAN": 0.404, "PBEsol": 0.398, "RPBE": 0.418, "PBEsol+SOC": 0.381}, {"member": "2.88 nm, of Al20Hf6", "r²SCAN": 0.388, "PBEsol": 0.39, "RPBE": 0.395, "PBEsol+SOC": 0.381}], "agreement": {"margin": 0.01, "all methods": {"on_each_member's_sign": {"agree": 4, "disagree": 0}, "on_each_pair's_order": {"agree": 5, "disagree": 0, "too_close_to_tell": 1}}, "PBEsol against r²SCAN": {"on_each_member's_sign": {"agree": 4, "disagree": 0}, "on_each_pair's_order": {"agree": 5, "disagree": 0, "too_close_to_tell": 1}, "mean_difference": -0.0025, "mean_absolute_difference_as_percent_of_the_mean_size": 1.0, "mean_absolute_difference_in_changes_between_members_as_percent_of_their_mean_size": 5.5}, "RPBE against r²SCAN": {"on_each_member's_sign": {"agree": 4, "disagree": 0}, "on_each_pair's_order": {"agree": 6, "disagree": 0}, "mean_difference": -0.0055, "mean_absolute_difference_as_percent_of_the_mean_size": 3.6, "mean_absolute_difference_in_changes_between_members_as_percent_of_their_mean_size": 25.9}, "PBEsol+SOC against r²SCAN": {"on_each_member's_sign": {"agree": 4, "disagree": 0}, "on_each_pair's_order": {"agree": 5, "disagree": 0, "too_close_to_tell": 1}, "mean_difference": -0.0123, "mean_absolute_difference_as_percent_of_the_mean_size": 2.6, "mean_absolute_difference_in_changes_between_members_as_percent_of_their_mean_size": 8.2}}}, {"quantity": "the excess energy over the bulk and any surplus element, for the nominal surface, as a mean of both faces, in J/m²", "methods_and_checks": ["Plane-wave DFT in VASP, for perfect, free-standing cuts through the crystal, relaxed in r²SCAN in their shortest repeat, and scaled to each other method's lattice. PBEsol+SOC has spin–orbit coupling. Sizes are nominal. The ballistic conductance counts the open channels at 300 K, and isn't a resistivity. It hasn't been checked against measurements."], "members": [{"member": "0.66 nm, of Al5Hf", "r²SCAN": 1.32, "PBEsol": 1.34, "RPBE": 1.11}, {"member": "1.11 nm, of Al8Hf2", "r²SCAN": 1.38, "PBEsol": 1.39, "RPBE": 1.17}, {"member": "1.99 nm, of Al14Hf4", "r²SCAN": 1.36, "PBEsol": 1.37, "RPBE": 1.16}, {"member": "2.88 nm, of Al20Hf6", "r²SCAN": 1.36, "PBEsol": 1.37, "RPBE": 1.17}], "agreement": {"margin": 0.03, "all methods": {"on_each_member's_sign": {"agree": 4, "disagree": 0}, "on_each_pair's_order": {"agree": 1, "disagree": 0, "too_close_to_tell": 5}}, "PBEsol against r²SCAN": {"on_each_member's_sign": {"agree": 4, "disagree": 0}, "on_each_pair's_order": {"agree": 1, "disagree": 0, "too_close_to_tell": 5}, "mean_difference": 0.0125, "mean_absolute_difference_as_percent_of_the_mean_size": 0.9, "mean_absolute_difference_in_changes_between_members_as_percent_of_their_mean_size": null}, "RPBE against r²SCAN": {"on_each_member's_sign": {"agree": 4, "disagree": 0}, "on_each_pair's_order": {"agree": 3, "disagree": 0, "too_close_to_tell": 3}, "mean_difference": -0.203, "mean_absolute_difference_as_percent_of_the_mean_size": 14.9, "mean_absolute_difference_in_changes_between_members_as_percent_of_their_mean_size": null}}}]}